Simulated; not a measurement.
{"property": "segregation of a dopant, solute or vacancy to a planar fault", "host": "NiAl", "host_structure": "B2", "fault": "antiphase boundary on (1 1 0), with a shift of 1/2[1 -1 1]", "guest": "Fe on a site of Ni", "series": ["Guests on sites of Ni at the antiphase boundary on (1 1 0), with a shift of 1/2[1 -1 1] in B2 NiAl"], "definition": "A segregation energy is that of the cell with the guest at a site, less that with it at the reference, 11.2 Å from the fault's middle. A negative one means that the fault binds the guest. As the clean fault relaxed, its two sides moved 0.8 Å sideways from the ideal structure's.", "method": "r²SCAN, with plane waves and PAW, in a fixed periodic cell of 144 sites, in which the faults lie 24 Å apart and the guest 8.1 Å from its images. The learned potential PET-MAD, which knows no charge, relaxed 15 starts, with the guest or its neighbours pushed off each site. r²SCAN relaxed every atom, from each ideal site, keeping each start's symmetry. The plane waves faded out smoothly about a cutoff of 510 eV, with Gaussian smearing of 0.2 eV, and energies are taken to zero width. It was relaxed on 3×3×1 k-points, and its energy is on 9×8×2. The DFT code's search for lower electronic states ran on each final structure, on the coarser mesh, and included magnetic ones. PBEsol and RPBE repeated the main sites as single points on r²SCAN's structures, at 390 and 390 eV. The structures were scaled by 0.999 for PBEsol and 1.018 for RPBE, which brings the pure host to that functional's own volume. There is no spin–orbit coupling, and no vibration or temperature. Neighbours are listed out to 3.03 Å, or to 1.22 times the nearest one's distance if that is more.", "known_errors": "These segregation energies haven't been checked against measurements. Wider or longer cells, or denser k-meshes, moved the energies of ten substitutional solutes in nonmagnetic elemental metals by 0.005 eV (5%) on average, and at most by 0.02. Larger cells weren't tried in compounds. A search with three times the starts and no symmetry changed one of 13 cases drawn at random, none of them an interstitial, by over 0.01 eV. That was Ni in TiN, by 0.06, which can leave its site in several directions. A metal's expansion is an estimate, corrected by the finer mesh's stress and a guessed stiffness, and can differ by 0.05 Å from its relaxed structure's.", "doubts": ["Some of these results are doubtful; see the notes after them."], "segregation_energy_on_the_site_nearest_the_fault's_middle_eV": {"r2SCAN": 0.13, "PBEsol": 0.2, "RPBE": 0.159}, "agreement": "The methods agree on the sign. They span 0.07, or 43% of their mean size.", "lowest_site_near_the_fault": {"height_ang": -5.08, "segregation_energy_eV": {"r2SCAN": -0.004, "PBEsol": 0.004, "RPBE": 0.0}}, "sites": [{"height_ang": -1.04, "segregation_energy_eV": {"r2SCAN": 0.13, "PBEsol": 0.2, "RPBE": 0.159}, "r2SCAN": {"without_the_guest": {"neighbours_ang": "2 Al at 2.468, 2 Al at 2.477, 2 Al at 2.484, 1 Al at 2.497, 2 Ni at 2.673, 4 Ni at 2.864", "bader_charge_e": -1.8}, "neighbours_ang": "2 Al at 2.470, 2 Al at 2.516, 3 Al at 2.525, 2 Ni at 2.594, 3 Ni at 2.883, 1 Ni at 2.954", "move_off_the_site_ang": 0.08, "bader_charge_e": -1.58, "moment_muB": 2.06, "segregation_on_the_coarser_mesh_eV": 0.161}}, {"height_ang": -3.07, "segregation_energy_eV": {"r2SCAN": 0.013, "PBEsol": -0.059, "RPBE": -0.024}, "r2SCAN": {"without_the_guest": {"neighbours_ang": "2 Al at 2.449, 6 Al at 2.480, 1 Ni at 2.835, 4 Ni at 2.864, 1 Ni at 2.874", "bader_charge_e": -2.0}, "neighbours_ang": "2 Al at 2.452, 2 Al at 2.460, 4 Al at 2.469, 1 Ni at 2.835, 1 Ni at 2.863, 2 Ni at 2.884, 2 Ni at 2.890", "move_off_the_site_ang": 0.02, "bader_charge_e": -2.26, "moment_muB": 1.31, "segregation_on_the_coarser_mesh_eV": 0.023}}, {"height_ang": -5.08, "segregation_energy_eV": {"r2SCAN": -0.004, "PBEsol": 0.004, "RPBE": 0.0}, "r2SCAN": {"without_the_guest": {"neighbours_ang": "2 Al at 2.476, 6 Al at 2.484, 1 Ni at 2.835, 2 Ni at 2.864, 3 Ni at 2.874", "bader_charge_e": -1.92}, "neighbours_ang": "5 Al at 2.474, 3 Al at 2.477, 1 Ni at 2.855, 3 Ni at 2.879, 2 Ni at 2.894", "move_off_the_site_ang": 0.0, "bader_charge_e": -2.13, "moment_muB": 1.47, "segregation_on_the_coarser_mesh_eV": 0.001}}, {"height_ang": -9.14, "segregation_energy_eV": {"r2SCAN": 0.008}, "r2SCAN": {"without_the_guest": {"neighbours_ang": "8 Al at 2.481, 1 Ni at 2.856, 5 Ni at 2.864", "bader_charge_e": -1.93}, "neighbours_ang": "7 Al at 2.473, 1 Al at 2.477, 1 Ni at 2.867, 3 Ni at 2.873, 2 Ni at 2.893", "move_off_the_site_ang": 0.0, "bader_charge_e": -2.15, "moment_muB": 1.45, "segregation_on_the_coarser_mesh_eV": 0.012}}, {"height_ang": -11.16, "role": "the reference", "stands_at_eV": 0.0, "r2SCAN": {"without_the_guest": {"neighbours_ang": "8 Al at 2.480, 6 Ni at 2.864", "bader_charge_e": -1.94}, "neighbours_ang": "8 Al at 2.474, 4 Ni at 2.875, 2 Ni at 2.893", "move_off_the_site_ang": 0.0, "bader_charge_e": -2.16, "moment_muB": 1.46}}], "relaxation_volume_at_the_reference_from_the_cell's_pressure_r2SCAN_ang3": 0.7, "clean_fault_r2SCAN": {"energy_mJ_per_m2": 550, "expansion_along_the_normal_ang": 0.09, "volume_for_each_site_ang3": 11.79}, "perfect_crystal_r2SCAN": {"space_group": "Pm-3m (221)", "unstrained_cell_to_which_the_indices_refer": {"a_ang": 2.864, "b_ang": 2.864, "c_ang": 2.864, "alpha": 90.0, "beta": 90.0, "gamma": 90.0}, "bulk_modulus_at_fixed_shape_and_sites_GPa": 176}, "structures_r2SCAN": {"about": "The atoms are those nearest the guest, in Å from it, with z along the fault's normal.", "cell_ang": [[0.0, 8.1, 0.0], [-8.592, 0.0, 0.0], [-1.432, -2.842, 24.389]], "at_a_height_of_-1.04_ang": ["Fe 0.000 0.000 0.000", "Al 1.454 -1.993 -0.114", "Al -1.454 -1.993 -0.114", "Al 1.423 2.072 -0.096", "Al -1.424 2.073 -0.096", "Al 1.431 0.051 -2.078", "Al 0.002 1.349 2.135", "Al -1.432 0.051 -2.079", "Ni -1.419 -0.703 2.052", "Ni 1.422 -0.703 2.053", "Ni 2.881 0.046 -0.061", "Ni -2.881 0.046 -0.062", "Ni -0.001 -1.982 -2.095", "Ni -0.001 2.080 -2.098", "Al 0.002 -2.728 2.090", "Al -2.857 1.310 2.098", "Al 2.860 1.311 2.099", "Ni 0.000 -4.005 -0.064", "Ni 2.871 -1.978 -2.102", "Ni -2.872 -1.978 -2.102", "Ni 2.865 2.080 -2.089", "Ni -2.866 2.080 -2.089", "Ni -0.001 0.082 -4.113", "Al 0.001 -0.702 4.071", "Ni 1.444 3.360 2.063", "Ni -1.443 3.360 2.063", "Al -2.866 -2.732 2.101", "Al 2.870 -2.732 2.101", "Ni -1.437 1.326 4.099", "Ni 1.440 1.327 4.099"], "at_the_reference": ["Fe 0.000 0.000 0.000", "Al 1.432 -2.016 0.002", "Al 1.432 2.017 0.002", "Al -1.431 -2.016 0.002", "Al -1.431 2.017 0.002", "Al 1.429 0.000 2.020", "Al 1.430 0.002 -2.019", "Al -1.429 -0.001 2.020", "Al -1.429 0.003 -2.019", "Ni 0.000 -2.029 -2.034", "Ni 0.000 2.028 2.036", "Ni 0.001 2.033 -2.033", "Ni 0.000 -2.033 2.035", "Ni 2.893 0.001 0.003", "Ni -2.893 0.001 0.003", "Ni 0.000 -4.050 0.003", "Ni 0.000 0.007 4.059", "Ni -2.869 -2.028 -2.033", "Ni 2.870 -2.028 -2.034", "Ni 2.869 2.028 2.035", "Ni -2.869 2.028 2.035", "Ni 2.870 2.032 -2.034", "Ni -2.869 2.033 -2.034", "Ni 2.869 -2.033 2.036", "Ni -2.869 -2.032 2.036", "Ni 0.001 0.006 -4.063"]}, "notes_on_the_results": {"doubts": ["In PBEsol the largest moments at the main sites are 0.58, 1.31, 0 and 0.62 μB, unlike r²SCAN's, so its energies are of another magnetic state."]}, "run_times": ["r²SCAN relaxation of the perfect crystal, in the DFT code (2 atoms): 16 s on 8 vCPUs (AMD EPYC).", "a search of a boundary's structures on the learned potential PET-MAD (24 atoms): 40 s on 16 vCPUs (AMD EPYC).", "r²SCAN relaxation of a fault, with single points of it and of the perfect crystal, in the DFT code (24 atoms): 543 s on 16 vCPUs (AMD EPYC).", "a search of a guest's sites and forms on the learned potential PET-MAD (144 atoms): 31 s on 16 vCPUs (Intel Xeon).", "r²SCAN runs of the wide cell without a guest, in the DFT code, 2 runs (144 atoms): 350 to 497 s each on 16 vCPUs (AMD EPYC).", "r²SCAN relaxation and single point of a guest at one site, in the DFT code, 5 runs (144 atoms): 62 to 88 s each on one H200.", "PBEsol search for the perfect crystal's volume, in the DFT code (2 atoms): 5 s on 8 vCPUs (AMD EPYC).", "PBEsol single points on r²SCAN's structures, in the DFT code, 4 runs (144 atoms): 664 to 1,474 s each on 32 vCPUs (AMD EPYC, Intel Xeon).", "RPBE search for the perfect crystal's volume, in the DFT code (2 atoms): 7 s on 8 vCPUs (AMD EPYC).", "RPBE single points on r²SCAN's structures, in the DFT code, 4 runs (144 atoms): 647 to 675 s each on 32 vCPUs (AMD EPYC, Intel Xeon)."]}